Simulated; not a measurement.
{"subject": "Diffusion of Ru along the Σ7 (321)[-111] symmetric tilt boundary of Ir (fcc)", "series": ["Solutes and the host's own atoms diffusing along the Σ7 (321)[-111] symmetric tilt boundary of Ir (fcc), in which the moving element changes", "Diffusion of Ru along grain boundaries of Ir (fcc), in which the boundary changes", "Diffusion of Ru along the Σ7 (321)[-111] symmetric tilt boundary of metals, in which the host changes"], "method": "Plane-wave PAW r²SCAN, at a cutoff of 570 eV, with no spin–orbit coupling, zero-point energy, tunnelling or entropy. The periodic cell has 144 sites and one defect, 8.6 Å from its images. Its size is fixed, as are the atoms at its second boundary, 12.6 Å away. The perfect crystal's cell has 108 sites, and meshes that are about as dense. A learned potential proposed the defect's forms and the hops between them, some of several atoms at once, within about 4.5 Å of the boundary. An optimiser of ours then relaxed on r²SCAN's forces the forms that might be lowest, and the forms and saddles of the lowest routes, aiming at 0.03 eV/Å, on 5 k-points and with a Gaussian smearing of 0.25 eV. Those runs had no spin. It passed by those of the host's hops that the potential, corrected by the case's DFT results, put about 0.3 eV or more under their route's top. Hops in which atoms pass from site to site in a ring round the cell were left out. Each relaxed hop was traced from end to end, in steps that move no atom by more than about 1 Å, so a short one may have no points but its ends and its top. No frequencies were calculated. Each energy is a single point on 29 k-points, with a search for lower electronic states, extrapolated from a smearing of 0.15 eV. There the program solves a few k-points and interpolates to the rest, and the search's trials take a coarser mesh. The other methods are such single points on r²SCAN's deciding structures, on 29 k-points, scaled to their own volume of Ir: PBEsol (360 eV, lengths × 0.9959) and RPBE (360 eV, lengths × 1.011). Lengths, charges and moments are r²SCAN's. A route is a chain of hops that carries Ru on without end, at least partly along the named direction, and its migration barrier is its highest point over that defect's lowest form. A guest and its vacancy or extra atom travel together, within about half the cell's width, so routes on which they part are left out. Each activation energy counts from the lowest state in its own cell, so where the boundary binds the mover it can have a higher one than the crystal and still carry more. An activation energy adds the cost of forming that defect from the lowest state of Ru in the same cell, with the host's atoms taken from or given to the perfect crystal.", "known_errors": "In random cases without a gap, a second search, twice as hard and on another potential, changed the easiest direction's value by 0.03 eV on average (2% of the mean value), and by over 0.1 eV in 4 of 32, and the other direction's by 0.02 eV on average (1% of the mean value), and by over 0.1 eV in 3 of 32. In tests, mostly of metals' grain boundaries, a new search in a cell of about twice the area changed the easiest direction's value by 0.15 eV on average (8% of the mean value), and by over 0.1 eV in 7 of 12, and the other direction's by 0.13 eV on average (6% of the mean value), and by over 0.1 eV in 3 of 11. One ordered boundary or interface at 0 K isn't a real one, which is more disordered and has many routes.", "lab_check": "This sort missed its lab check, of activation energies in metals. Differences between guests in one metal were off by 0.41 eV, or 148% of their measured size. Differences between metals' self-diffusion were off by 0.50 eV, or 54% of their measured size. Most guests' measurements are of the triple product, which includes segregation, and were compared with the route's top over the guest in the perfect crystal. The median of three of our higher-energy boundaries stood for a polycrystal. Each was taken in its easiest direction, though a real polycrystal needs the harder ones too.", "clean_boundary": {"method": "r²SCAN", "crystal": "fcc", "sigma": 7, "disorientation_deg": 38.21, "energy_J_m2": 1.521, "excess_volume_A": 0.28, "work_of_separation_J_m2": 4.77, "roomiest_hole_radius_A": 2.17, "roomiest_hole_radius_in_the_bulk_A": 1.92, "repeat_in_coincidence_cells": 1, "found_by": "A search of 1,725 trials on interatomic potentials, ranked by the learned PET-MAD, varied the grains' slide, the boundary's number of atoms and its repeat, at the crystal's composition. r²SCAN relaxed the lowest candidates, and this is the lowest of those that ended soundly, or the simplest that ties with it."}, "doubts": ["Some of these results are doubtful; see the notes after them."], "in_the_perfect_crystal": [{"defect": "Ru on a site", "searched": {"PET-MAD": {"starts": 5, "forms": 1}, "r²SCAN": {"forms": 1}}, "forms": [{"form": "A", "Ru": {"neighbours_A": {"Ir": [2.71, 2.71, 2.71, 2.71, 2.71, 2.71, 2.71, 2.71, 2.71, 2.71, 2.71, 2.71]}, "next_atom_beyond_those_A": 3.84, "Voronoi_volume_A3": 14.0, "from_the_nearest_Ir_site_A": 0.0, "Bader_charge_e": 0.38}, "over_the_lowest_form_eV": {"r²SCAN": 0.0}}], "lowest_form_over_the_lowest_state_of_Ru_here_eV": {"r²SCAN": 0.0, "PBEsol": 0.0, "RPBE": 0.0}}, {"defect": "Ru in place of Ir, with one Ir vacancy", "searched": {"PET-MAD": {"starts": 20, "forms": 5, "paths": 9}, "r²SCAN": {"forms": 5, "paths": 2}}, "forms": [{"form": "A", "Ru": {"neighbours_A": {"Ir": [2.7, 2.7, 2.7, 2.7, 2.71, 2.71, 2.72, 2.72, 2.72, 2.72, 2.73, 2.73]}, "next_atom_beyond_those_A": 3.83, "Voronoi_volume_A3": 14.1, "from_the_nearest_Ir_site_A": 0.02, "Bader_charge_e": 0.4}, "emptiest_Ir_site_before_it_was_emptied": {"neighbours_A": {"Ir": [2.72, 2.72, 2.72, 2.72, 2.72, 2.72, 2.72, 2.72, 2.72, 2.72, 2.72, 2.72]}, "next_atom_beyond_those_A": 3.84, "Voronoi_volume_A3": 14.2}, "nearest_atom_to_that_site_now_A": 2.68, "Ru_to_that_A": 5.42, "over_the_lowest_form_eV": {"r²SCAN": 0.0}}, {"form": "B", "Ru": {"neighbours_A": {"Ir": [2.71, 2.71, 2.71, 2.71, 2.71, 2.71, 2.71, 2.71, 2.71, 2.71, 2.73, 2.73]}, "next_atom_beyond_those_A": 3.84, "Voronoi_volume_A3": 14.1, "from_the_nearest_Ir_site_A": 0.0, "Bader_charge_e": 0.38}, "emptiest_Ir_site_before_it_was_emptied": {"neighbours_A": {"Ir": [2.72, 2.72, 2.72, 2.72, 2.72, 2.72, 2.72, 2.72, 2.72, 2.72, 2.72, 2.72]}, "next_atom_beyond_those_A": 3.84, "Voronoi_volume_A3": 14.2}, "nearest_atom_to_that_site_now_A": 2.68, "Ru_to_that_A": 6.08, "over_the_lowest_form_eV": {"r²SCAN": 0.03}}, {"form": "C", "Ru": {"neighbours_A": {"Ir": [2.67, 2.68, 2.68, 2.68, 2.69, 2.69, 2.7, 2.72, 2.72, 2.72, 2.72]}, "next_atom_beyond_those_A": 3.8, "Voronoi_volume_A3": 14.9, "from_the_nearest_Ir_site_A": 0.02, "Bader_charge_e": 0.39}, "emptiest_Ir_site_before_it_was_emptied": {"neighbours_A": {"Ir": [2.72, 2.72, 2.72, 2.72, 2.72, 2.72, 2.72, 2.72, 2.72, 2.72, 2.72, 2.72]}, "next_atom_beyond_those_A": 3.84, "Voronoi_volume_A3": 14.2}, "nearest_atom_to_that_site_now_A": 2.67, "Ru_to_that_A": 2.7, "over_the_lowest_form_eV": {"r²SCAN": 0.14}}], "lowest_form_over_the_lowest_state_of_Ru_here_eV": {"r²SCAN": 1.66, "PBEsol": 1.9, "RPBE": 1.57}, "main_hops": [{"hop": 1, "between_forms": ["C", "C"], "atoms_that_move_A": [["Ru", 2.68]], "Ru_at_the_top": {"neighbours_A": {"Ir": [2.47, 2.47, 2.47, 2.47, 2.92, 2.92, 2.93, 2.93]}, "next_atom_beyond_those_A": 3.58, "Voronoi_volume_A3": 17.6, "Bader_charge_e": 0.53, "moment_muB": 1.6}, "top_over_its_two_ends_eV": {"r²SCAN": [2.61, 2.61]}, "top_over_the_lowest_form_eV": {"r²SCAN": 2.76}}], "lowest_route_in_any_direction": {"hops_in_a_repeat": 4, "repeat_A": 2.72, "highest_hop": 1, "migration_barrier_eV": {"r²SCAN": 2.76, "PBEsol": 3.0, "RPBE": 2.68}}}, {"defect": "Ru as an interstitial, or on a site beside an interstitial Ir atom", "not_calculated": "The learned potential put this defect's forms, and any routes that it found, over 1 eV above another's."}], "at_the_boundary": [{"defect": "Ru on a site", "searched": {"PET-MAD": {"starts": 24, "forms": 8}, "r²SCAN": {"forms": 5}}, "forms": [{"form": "A", "Ru": {"height_A": 2.96, "neighbours_A": {"Ir": [2.59, 2.62, 2.68, 2.69, 2.7, 2.7, 2.71, 2.72, 2.72, 2.73, 2.73, 2.73]}, "next_atom_beyond_those_A": 3.83, "Voronoi_volume_A3": 13.8, "from_the_nearest_Ir_site_A": 0.02, "Bader_charge_e": 0.38}, "over_the_lowest_form_eV": {"r²SCAN": 0.0}}, {"form": "B", "Ru": {"height_A": 3.99, "neighbours_A": {"Ir": [2.69, 2.69, 2.69, 2.7, 2.7, 2.71, 2.71, 2.71, 2.71, 2.72, 2.72, 2.72]}, "next_atom_beyond_those_A": 3.83, "Voronoi_volume_A3": 14.0, "from_the_nearest_Ir_site_A": 0.01, "Bader_charge_e": 0.39}, "over_the_lowest_form_eV": {"r²SCAN": 0.02}}, {"form": "C", "Ru": {"height_A": 3.48, "neighbours_A": {"Ir": [2.69, 2.7, 2.7, 2.7, 2.7, 2.71, 2.71, 2.71, 2.72, 2.73, 2.76, 2.78]}, "next_atom_beyond_those_A": 3.7, "Voronoi_volume_A3": 14.2, "from_the_nearest_Ir_site_A": 0.01, "Bader_charge_e": 0.37}, "over_the_lowest_form_eV": {"r²SCAN": 0.06}}], "lowest_form_over_the_lowest_state_of_Ru_here_eV": {"r²SCAN": 0.0, "PBEsol": 0.0, "RPBE": 0.0}}, {"defect": "Ru in place of Ir, with one Ir vacancy", "searched": {"PET-MAD": {"starts": 289, "forms": 310, "paths": 945}, "r²SCAN": {"forms": 40, "paths": 14, "further_tops_looked_at": 15}}, "forms": [{"form": "A", "Ru": {"height_A": 2.93, "neighbours_A": {"Ir": [2.58, 2.64, 2.67, 2.68, 2.7, 2.71, 2.71, 2.71, 2.73, 2.73, 2.75, 2.75]}, "next_atom_beyond_those_A": 3.83, "Voronoi_volume_A3": 13.8, "from_the_nearest_Ir_site_A": 0.07, "Bader_charge_e": 0.38}, "emptiest_Ir_site_before_it_was_emptied": {"height_A": 0.54, "neighbours_A": {"Ir": [2.52, 2.55, 2.58, 2.6, 2.63, 2.64, 2.66, 2.68, 2.73]}, "next_atom_beyond_those_A": 3.5, "Voronoi_volume_A3": 14.7}, "nearest_atom_to_that_site_now_A": 2.27, "Ru_to_that_A": 4.54, "over_the_lowest_form_eV": {"r²SCAN": 0.0}}, {"form": "B", "Ru": {"height_A": 3.43, "neighbours_A": {"Ir": [2.68, 2.69, 2.7, 2.7, 2.7, 2.7, 2.7, 2.71, 2.73, 2.74, 2.75, 2.85]}, "next_atom_beyond_those_A": 3.69, "Voronoi_volume_A3": 14.2, "from_the_nearest_Ir_site_A": 0.05, "Bader_charge_e": 0.38}, "emptiest_Ir_site_before_it_was_emptied": {"height_A": 0.54, "neighbours_A": {"Ir": [2.52, 2.55, 2.58, 2.6, 2.63, 2.64, 2.66, 2.68, 2.73]}, "next_atom_beyond_those_A": 3.5, "Voronoi_volume_A3": 14.7}, "nearest_atom_to_that_site_now_A": 2.26, "Ru_to_that_A": 4.17, "over_the_lowest_form_eV": {"r²SCAN": 0.06}}, {"form": "C", "Ru": {"height_A": 3.43, "neighbours_A": {"Ir": [2.68, 2.68, 2.69, 2.7, 2.72, 2.72, 2.72, 2.72, 2.73, 2.73, 2.74, 2.82]}, "next_atom_beyond_those_A": 3.79, "Voronoi_volume_A3": 14.2, "from_the_nearest_Ir_site_A": 0.05, "Bader_charge_e": 0.37}, "emptiest_Ir_site_before_it_was_emptied": {"height_A": 0.54, "neighbours_A": {"Ir": [2.52, 2.55, 2.58, 2.6, 2.63, 2.64, 2.66, 2.68, 2.73]}, "next_atom_beyond_those_A": 3.5, "Voronoi_volume_A3": 14.7}, "nearest_atom_to_that_site_now_A": 2.27, "Ru_to_that_A": 3.65, "over_the_lowest_form_eV": {"r²SCAN": 0.07}}, {"form": "D", "Ru": {"height_A": 0.73, "neighbours_A": {"Ir": [2.5, 2.51, 2.56, 2.62, 2.67, 2.81, 2.93, 3.04, 3.05]}, "next_atom_beyond_those_A": 3.17, "Voronoi_volume_A3": 16.8, "from_the_nearest_Ir_site_A": 0.24, "Bader_charge_e": 0.38}, "emptiest_Ir_site_before_it_was_emptied": {"height_A": 0.54, "neighbours_A": {"Ir": [2.52, 2.55, 2.58, 2.6, 2.63, 2.64, 2.66, 2.68, 2.73]}, "next_atom_beyond_those_A": 3.5, "Voronoi_volume_A3": 14.7}, "nearest_atom_to_that_site_now_A": 2.27, "Ru_to_that_A": 2.52, "over_the_lowest_form_eV": {"r²SCAN": 0.11}}, {"form": "E", "Ru": {"height_A": 0.52, "neighbours_A": {"Ir": [2.51, 2.52, 2.56, 2.58, 2.6, 2.61, 2.62, 2.65, 2.67]}, "next_atom_beyond_those_A": 3.48, "Voronoi_volume_A3": 14.1, "from_the_nearest_Ir_site_A": 0.03, "Bader_charge_e": 0.34}, "emptiest_Ir_site_before_it_was_emptied": {"height_A": 0.54, "neighbours_A": {"Ir": [2.52, 2.55, 2.58, 2.6, 2.63, 2.64, 2.66, 2.68, 2.73]}, "next_atom_beyond_those_A": 3.5, "Voronoi_volume_A3": 14.7}, "nearest_atom_to_that_site_now_A": 2.27, "Ru_to_that_A": 3.5, "over_the_lowest_form_eV": {"r²SCAN": 0.18}}, {"form": "F", "Ru": {"height_A": 1.31, "neighbours_A": {"Ir": [2.38, 2.62, 2.7, 2.71, 2.74, 2.75, 2.77, 2.78, 2.78, 2.81]}, "next_atom_beyond_those_A": 3.64, "Voronoi_volume_A3": 15.3, "from_the_nearest_Ir_site_A": 0.14, "Bader_charge_e": 0.34}, "emptiest_Ir_site_before_it_was_emptied": {"height_A": 0.54, "neighbours_A": {"Ir": [2.52, 2.55, 2.58, 2.6, 2.63, 2.64, 2.66, 2.68, 2.73]}, "next_atom_beyond_those_A": 3.5, "Voronoi_volume_A3": 14.7}, "nearest_atom_to_that_site_now_A": 2.22, "Ru_to_that_A": 2.45, "over_the_lowest_form_eV": {"r²SCAN": 0.22}}, {"form": "G", "Ru": {"height_A": 0.54, "neighbours_A": {"Ir": [2.52, 2.55, 2.55, 2.59, 2.61, 2.62, 2.64, 2.76]}, "next_atom_beyond_those_A": 3.25, "Voronoi_volume_A3": 16.3, "from_the_nearest_Ir_site_A": 0.18, "Bader_charge_e": 0.36}, "emptiest_Ir_site_before_it_was_emptied": {"height_A": 0.89, "neighbours_A": {"Ir": [2.52, 2.55, 2.64, 2.64, 2.64, 2.72, 2.79, 2.8, 2.93, 2.95]}, "next_atom_beyond_those_A": 3.29, "Voronoi_volume_A3": 15.6}, "nearest_atom_to_that_site_now_A": 2.36, "Ru_to_that_A": 2.48, "over_the_lowest_form_eV": {"r²SCAN": 0.24}}, {"form": "H", "Ru": {"height_A": 0.55, "neighbours_A": {"Ir": [2.49, 2.55, 2.56, 2.57, 2.61, 2.62, 2.68, 2.73]}, "next_atom_beyond_those_A": 3.26, "Voronoi_volume_A3": 16.0, "from_the_nearest_Ir_site_A": 0.16, "Bader_charge_e": 0.35}, "emptiest_Ir_site_before_it_was_emptied": {"height_A": 1.4, "neighbours_A": {"Ir": [2.58, 2.66, 2.66, 2.69, 2.72, 2.72, 2.75, 2.77, 2.77, 2.79, 2.95]}, "next_atom_beyond_those_A": 3.64, "Voronoi_volume_A3": 15.2}, "nearest_atom_to_that_site_now_A": 2.44, "Ru_to_that_A": 2.52, "over_the_lowest_form_eV": {"r²SCAN": 0.37}}, {"form": "I", "Ru": {"height_A": 0.46, "neighbours_A": {"Ir": [2.46, 2.55, 2.62, 2.66, 2.67, 2.69, 2.69, 2.72]}, "next_atom_beyond_those_A": 3.27, "Voronoi_volume_A3": 16.8, "from_the_nearest_Ir_site_A": 0.15, "Bader_charge_e": 0.34}, "emptiest_Ir_site_before_it_was_emptied": {"height_A": 1.4, "neighbours_A": {"Ir": [2.58, 2.66, 2.66, 2.69, 2.72, 2.72, 2.75, 2.77, 2.77, 2.79, 2.95]}, "next_atom_beyond_those_A": 3.64, "Voronoi_volume_A3": 15.2}, "nearest_atom_to_that_site_now_A": 2.44, "Ru_to_that_A": 2.44, "over_the_lowest_form_eV": {"r²SCAN": 0.45}}], "lowest_form_over_the_lowest_state_of_Ru_here_eV": {"r²SCAN": 1.47, "PBEsol": 1.56, "RPBE": 1.33}, "main_hops": [{"hop": 1, "between_forms": ["D", "G"], "atoms_that_move_A": [["Ru", 2.35]], "Ru_at_the_top": {"height_A": 0.59, "neighbours_A": {"Ir": [2.42, 2.58, 2.58, 2.63, 2.67, 2.9, 3.06, 3.07]}, "next_atom_beyond_those_A": 3.2, "Voronoi_volume_A3": 17.5, "Bader_charge_e": 0.42, "moment_muB": 1.0}, "top_over_its_two_ends_eV": {"r²SCAN": [0.76, 0.63]}, "top_over_the_lowest_form_eV": {"r²SCAN": 0.87}}, {"hop": 2, "between_forms": ["one that isn't listed", "one that isn't listed"], "atoms_that_move_A": [["Ir", 2.33]], "Ir_at_the_top": {"height_A": 0.28, "neighbours_A": {"Ir": [2.43, 2.54, 2.56, 2.77, 2.96, 2.98, 3.07]}, "next_atom_beyond_those_A": 3.25, "Voronoi_volume_A3": 18.9, "Bader_charge_e": 0.01}, "top_over_the_lowest_form_eV": {"r²SCAN": 1.4}}, {"hop": 3, "between_forms": ["H", "E"], "atoms_that_move_A": [["Ir", 2.34]], "Ir_at_the_top": {"height_A": 0.26, "neighbours_A": {"Ir": [2.43, 2.54, 2.56, 2.91, 3.01, 3.08], "Ru": [2.78]}, "next_atom_beyond_those_A": 3.23, "Voronoi_volume_A3": 18.9, "Bader_charge_e": -0.02}, "top_over_its_two_ends_eV": {"r²SCAN": [1.09, 1.28]}, "top_over_the_lowest_form_eV": {"r²SCAN": 1.46}}, {"hop": 4, "between_forms": ["I", "F"], "atoms_that_move_A": [["Ru", 2.31]], "Ru_at_the_top": {"height_A": 0.25, "neighbours_A": {"Ir": [2.37, 2.57, 2.59, 2.72, 2.86, 2.95, 2.99]}, "next_atom_beyond_those_A": 3.11, "Voronoi_volume_A3": 18.1, "Bader_charge_e": 0.42, "moment_muB": 1.0}, "top_over_its_two_ends_eV": {"r²SCAN": [1.02, 1.25]}, "top_over_the_lowest_form_eV": {"r²SCAN": 1.47}}, {"hop": 5, "between_forms": ["one that isn't listed", "one that isn't listed"], "atoms_that_move_A": [["Ir", 2.14]], "Ir_at_the_top": {"height_A": 0.5, "neighbours_A": {"Ir": [2.4, 2.51, 2.52]}, "next_atom_beyond_those_A": 2.8, "Voronoi_volume_A3": 18.5, "Bader_charge_e": 0.04}, "top_over_the_lowest_form_eV": {"r²SCAN": 1.48}}], "lowest_route_along_[-111]": {"hops_in_a_repeat": 30, "repeat_A": {"[-111]": 6.66, "[1-45]": 0.0}, "highest_hop": 3, "migration_barrier_eV": {"r²SCAN": 1.46, "PBEsol": 1.54, "RPBE": 1.36}}, "lowest_route_along_[1-45]": {"hops_in_a_repeat": 17, "repeat_A": {"[-111]": 2.22, "[1-45]": 4.15}, "highest_hop": 5, "migration_barrier_eV": {"r²SCAN": 1.48, "PBEsol": 1.57, "RPBE": 1.39}}}, {"defect": "Ru as an interstitial, or on a site beside an interstitial Ir atom", "not_calculated": "The learned potential put this defect's forms, and any routes that it found, over 1 eV above another's."}], "result": {"in the perfect crystal": {"carried_in_r²SCAN_by": "Ru in place of Ir, with one Ir vacancy", "activation_energy_eV": {"r²SCAN": 4.42, "PBEsol": 4.9, "RPBE": 4.26}}, "along [-111]": {"carried_in_r²SCAN_by": "Ru in place of Ir, with one Ir vacancy", "activation_energy_eV": {"r²SCAN": 2.93, "PBEsol": 3.09, "RPBE": 2.7}}, "along [1-45]": {"carried_in_r²SCAN_by": "Ru in place of Ir, with one Ir vacancy", "activation_energy_eV": {"r²SCAN": 2.95, "PBEsol": 3.13, "RPBE": 2.73}}, "segregation_energy_eV_negative_if_bound": {"r²SCAN": -0.03, "PBEsol": -0.03, "RPBE": -0.02}, "easiest_top_over_the_lowest_state_in_the_perfect_crystal_eV": {"r²SCAN": 2.91, "PBEsol": 3.06, "RPBE": 2.67}, "easiest_direction_less_the_perfect_crystal_eV": {"r²SCAN": -1.49, "PBEsol": -1.81, "RPBE": -1.56}, "agreement": "The methods agree on the sign. In r²SCAN, PBEsol and RPBE the activation energy is lower along the boundary. They span 0.32 eV, or 18% of the largest.", "with_the_segregation_energy_counted": {"about": "That difference plus the segregation energy is the change in the activation energy of the flux of Ru, while it's dilute and in equilibrium with the perfect crystal. A strongly bound one soon fills its sites, and then gains less.", "easiest_direction_less_the_perfect_crystal_eV": {"r²SCAN": -1.51, "PBEsol": -1.84, "RPBE": -1.58}, "agreement": "The methods agree on the sign. In r²SCAN, PBEsol and RPBE that flux has a lower activation energy along the boundary. They span 0.33 eV, or 18% of the largest."}, "log10_rates": {"about": "The common logarithm of (kT/h) exp(−E/kT), per second, with that activation energy as E. The prefactor is assumed, and entropies and correlation are left out, so it may be off by a few powers of ten.", "at_100_C": {"easiest direction": {"r²SCAN": -26.7, "PBEsol": -28.8, "RPBE": -23.6, "spread": 5.2}, "perfect crystal": {"r²SCAN": -46.8, "PBEsol": -53.3, "RPBE": -44.6, "spread": 8.7}}, "at_400_C": {"easiest direction": {"r²SCAN": -8.8, "PBEsol": -10.0, "RPBE": -7.1, "spread": 2.9}, "perfect crystal": {"r²SCAN": -19.9, "PBEsol": -23.5, "RPBE": -18.7, "spread": 4.8}}}}, "structures": {"of": "Ru in place of Ir, with one Ir vacancy, at the boundary, relaxed in r²SCAN", "cell_A": [[8.8796, -4.1531, 0.0], [2.2199, 8.3061, 0.0], [0.0, 0.0, 25.2326]], "boundary_at_z_A": 12.62, "symbols": "Ir Ir Ir Ir Ir Ir Ir Ir Ir Ir Ir Ir Ir Ir Ir Ir Ir Ir Ir Ir Ir Ir Ir Ir Ir Ir Ir Ir Ir Ir Ir Ir Ir Ir Ir Ir Ir Ir Ir Ir Ir Ir Ir Ir Ir Ir Ir Ir Ir Ir Ir Ir Ir Ir Ir Ir Ir Ir Ir Ir Ir Ir Ir Ir Ir Ir Ir Ir Ir Ir Ir Ir Ir Ir Ir Ir Ir Ir Ir Ir Ir Ir Ir Ir Ir Ir Ir Ir Ir Ir Ir Ir Ir Ir Ir Ir Ir Ir Ir Ir Ir Ir Ir Ir Ir Ir Ir Ir Ir Ir Ir Ir Ir Ir Ir Ir Ir Ir Ir Ir Ir Ir Ir Ir Ir Ir Ir Ir Ir Ir Ir Ir Ir Ir Ir Ir Ir Ir Ir Ir Ir Ir Ru", "lowest_form_A": [[1.6, 5.79, 0.54], [1.78, 3.28, 0.89], [-0.57, 4.53, 1.4], [-0.59, 1.93, 1.96], [0.52, 6.08, 23.27], [2.76, 4.53, 23.83], [-1.55, 3.28, 24.35], [0.5, 1.64, 24.7], [8.26, 5.79, 0.54], [8.44, 3.28, 0.89], [6.08, 4.53, 1.4], [6.07, 1.93, 1.96], [7.18, 6.08, 23.27], [9.41, 4.53, 23.83], [5.11, 3.28, 24.35], [7.15, 1.64, 24.7], [6.04, 9.94, 0.54], [6.22, 7.43, 0.89], [3.86, 8.68, 1.4], [3.85, 6.08, 1.96], [4.96, 10.23, 23.27], [7.19, 8.68, 23.83], [2.89, 7.43, 24.35], [4.93, 5.79, 24.7], [1.67, 7.57, 2.48], [1.65, 4.89, 2.98], [1.66, 2.22, 3.48], [-0.55, 3.72, 4.01], [3.88, 5.2, 4.52], [1.67, 6.68, 5.06], [1.66, 4.0, 5.57], [-0.56, 5.51, 6.07], [-0.55, 2.84, 6.6], [3.87, 4.33, 7.08], [1.67, 5.82, 7.62], [1.66, 3.13, 8.13], [-0.57, 4.61, 8.65], [-0.56, 1.94, 9.2], [1.64, 4.91, 10.16], [1.7, 2.24, 10.67], [-0.58, 3.77, 11.22], [3.73, 5.01, 11.76], [1.72, 6.67, 12.09], [0.6, 2.5, 13.12], [0.42, 5.0, 13.47], [2.79, 3.75, 14.01], [2.81, 6.36, 14.55], [0.55, 0.72, 15.07], [0.56, 3.4, 15.57], [0.56, 6.07, 16.06], [2.79, 4.58, 16.58], [-1.66, 3.1, 17.09], [0.55, 1.62, 17.64], [0.56, 4.3, 18.14], [2.78, 2.81, 18.63], [2.77, 5.47, 19.18], [-1.66, 3.99, 19.65], [0.56, 2.51, 20.18], [0.55, 5.18, 20.71], [2.78, 3.7, 21.23], [2.76, 6.36, 21.75], [0.55, 0.73, 22.25], [0.56, 3.41, 22.75], [8.33, 7.57, 2.48], [8.32, 4.89, 2.98], [8.31, 2.22, 3.49], [6.1, 3.71, 4.01], [10.54, 5.2, 4.52], [8.33, 6.68, 5.06], [8.33, 4.0, 5.56], [6.09, 5.49, 6.05], [6.1, 2.84, 6.59], [10.54, 4.33, 7.1], [8.32, 5.8, 7.6], [8.33, 3.15, 8.15], [6.1, 4.62, 8.63], [6.12, 1.96, 9.17], [8.33, 7.57, 9.71], [8.31, 4.93, 10.18], [8.36, 2.25, 10.66], [6.11, 3.81, 11.19], [10.32, 5.03, 11.8], [7.24, 2.49, 13.08], [7.18, 5.14, 13.34], [9.42, 3.75, 14.01], [9.45, 6.34, 14.53], [7.2, 0.72, 15.04], [7.22, 3.42, 15.53], [7.24, 6.07, 16.04], [9.43, 4.58, 16.59], [5.0, 3.1, 17.09], [7.21, 1.63, 17.61], [7.21, 4.3, 18.14], [9.44, 2.82, 18.63], [9.42, 5.47, 19.18], [5.0, 3.98, 19.67], [7.22, 2.5, 20.17], [7.21, 5.18, 20.71], [9.44, 3.7, 21.22], [9.43, 6.37, 21.75], [7.21, 0.73, 22.25], [7.22, 3.41, 22.75], [6.11, 11.72, 2.48], [6.1, 9.04, 2.98], [6.09, 6.38, 3.48], [3.88, 7.87, 4.01], [8.32, 9.34, 4.54], [6.1, 10.83, 5.06], [6.1, 8.15, 5.57], [3.87, 9.64, 6.05], [3.89, 6.99, 6.6], [8.32, 8.47, 7.11], [6.1, 9.95, 7.6], [6.1, 7.27, 8.14], [3.88, 8.76, 8.65], [3.87, 6.1, 9.18], [6.12, 11.73, 9.65], [6.13, 9.04, 10.17], [6.15, 6.39, 10.72], [3.87, 7.98, 11.23], [8.13, 8.92, 11.9], [6.2, 10.81, 12.08], [5.06, 6.68, 13.13], [4.89, 9.19, 13.51], [7.27, 7.84, 13.95], [7.24, 10.51, 14.54], [5.02, 4.88, 15.03], [5.0, 7.55, 15.58], [5.0, 10.22, 16.08], [7.21, 8.72, 16.57], [2.78, 7.25, 17.1], [5.0, 5.77, 17.63], [4.99, 8.45, 18.15], [7.22, 6.96, 18.62], [7.21, 9.62, 19.17], [2.78, 8.14, 19.67], [5.0, 6.66, 20.17], [4.99, 9.34, 20.71], [7.22, 7.85, 21.22], [7.2, 10.52, 21.75], [4.99, 4.88, 22.25], [5.0, 7.56, 22.75], [1.66, 7.62, 9.69]], "top_of_the_easiest_route_A": [[1.6, 5.79, 0.54], [1.78, 3.28, 0.89], [-0.57, 4.53, 1.4], [-0.59, 1.93, 1.96], [0.52, 6.08, 23.27], [2.76, 4.53, 23.83], [-1.55, 3.28, 24.35], [0.5, 1.64, 24.7], [8.26, 5.79, 0.54], [8.44, 3.28, 0.89], [6.08, 4.53, 1.4], [6.07, 1.93, 1.96], [7.18, 6.08, 23.27], [9.41, 4.53, 23.83], [5.11, 3.28, 24.35], [7.15, 1.64, 24.7], [6.04, 9.94, 0.54], [6.22, 7.43, 0.89], [3.86, 8.68, 1.4], [3.85, 6.08, 1.96], [4.96, 10.23, 23.27], [7.19, 8.68, 23.83], [2.89, 7.43, 24.35], [4.93, 5.79, 24.7], [1.67, 7.56, 2.48], [1.66, 4.88, 2.98], [1.66, 2.21, 3.49], [-0.55, 3.7, 4.0], [3.89, 5.18, 4.51], [1.68, 6.66, 5.06], [1.68, 3.98, 5.56], [-0.56, 5.47, 6.04], [-0.54, 2.81, 6.6], [3.89, 4.3, 7.08], [1.68, 5.77, 7.58], [1.68, 3.09, 8.14], [-0.53, 4.58, 8.64], [-0.52, 1.91, 9.16], [1.69, 7.54, 9.63], [1.7, 4.89, 10.2], [1.7, 2.18, 10.71], [-0.52, 3.78, 11.2], [3.8, 5.04, 11.78], [0.61, 2.55, 13.14], [0.47, 5.12, 13.45], [2.8, 3.8, 14.0], [2.85, 6.43, 14.49], [0.53, 0.77, 15.09], [0.54, 3.46, 15.57], [0.55, 6.1, 16.05], [2.76, 4.64, 16.59], [-1.68, 3.13, 17.1], [0.54, 1.66, 17.65], [0.54, 4.33, 18.16], [2.77, 2.85, 18.66], [2.76, 5.5, 19.18], [-1.67, 4.01, 19.67], [0.55, 2.53, 20.18], [0.55, 5.2, 20.72], [2.77, 3.72, 21.24], [2.76, 6.38, 21.75], [0.55, 0.74, 22.25], [0.56, 3.41, 22.76], [8.33, 7.56, 2.48], [8.32, 4.88, 2.98], [8.32, 2.21, 3.48], [6.11, 3.7, 4.01], [10.54, 5.18, 4.51], [8.34, 6.66, 5.05], [8.33, 3.98, 5.56], [6.1, 5.47, 6.05], [6.13, 2.81, 6.6], [10.55, 4.3, 7.07], [8.33, 5.77, 7.58], [8.32, 3.08, 8.13], [6.12, 4.58, 8.63], [6.1, 1.9, 9.16], [8.36, 7.55, 9.65], [8.36, 4.87, 10.15], [8.41, 2.22, 10.71], [6.15, 3.75, 11.19], [10.5, 5.02, 11.7], [8.44, 6.64, 12.09], [7.26, 2.53, 13.14], [7.04, 5.06, 13.46], [9.45, 3.8, 13.95], [9.45, 6.4, 14.56], [7.18, 0.75, 15.05], [7.21, 3.45, 15.57], [7.19, 6.11, 16.05], [9.42, 4.62, 16.6], [4.99, 3.15, 17.1], [7.21, 1.66, 17.63], [7.2, 4.33, 18.15], [9.43, 2.84, 18.64], [9.42, 5.49, 19.18], [4.99, 4.01, 19.68], [7.21, 2.52, 20.18], [7.2, 5.2, 20.72], [9.43, 3.72, 21.22], [9.42, 6.38, 21.75], [7.2, 0.74, 22.25], [7.22, 3.41, 22.75], [6.11, 11.71, 2.49], [6.1, 9.03, 2.98], [6.1, 6.37, 3.48], [3.89, 7.86, 4.01], [8.32, 9.34, 4.51], [6.12, 10.82, 5.07], [6.11, 8.14, 5.57], [3.89, 9.62, 6.06], [3.9, 6.96, 6.6], [8.33, 8.45, 7.08], [6.11, 9.93, 7.61], [6.11, 7.26, 8.14], [3.88, 8.72, 8.66], [3.91, 6.08, 9.17], [6.12, 11.72, 9.67], [6.03, 8.97, 10.24], [6.15, 6.34, 10.66], [8.22, 9.14, 11.75], [6.21, 10.81, 12.07], [4.59, 7.4, 12.36], [4.93, 9.41, 13.68], [7.16, 7.9, 13.96], [7.22, 10.55, 14.55], [4.98, 4.93, 15.08], [4.98, 7.58, 15.56], [4.99, 10.28, 16.15], [7.2, 8.76, 16.58], [2.76, 7.28, 17.09], [4.97, 5.8, 17.65], [4.98, 8.47, 18.14], [7.21, 6.99, 18.64], [7.21, 9.66, 19.16], [2.77, 8.16, 19.67], [4.99, 6.68, 20.18], [4.99, 9.35, 20.7], [7.21, 7.87, 21.22], [7.2, 10.53, 21.75], [4.99, 4.89, 22.25], [5.0, 7.57, 22.75], [1.91, 6.73, 12.05]]}, "notes_on_the_results": {"doubts": ["For Ru in place of Ir, with one Ir vacancy, in the perfect crystal: the final single point at its highest point in any direction is magnetic, which lowers it by 0.11 eV in r²SCAN, and it wasn't relaxed in that state."]}, "run_times": ["search for forms and paths on the learned potential PET-MAD, 16 runs (107 to 144 atoms): 2 to 4,686 s each on 8 vCPUs (AMD EPYC, Intel Xeon).", "search for forms and paths on the learned potential PET-MAD, 2 runs (143 to 145 atoms): 4,497 to 7,149 s each on 16 vCPUs (AMD EPYC).", "force constants on the learned potential PET-MAD, from which DFT's optimiser starts, 19 runs (143 to 144 atoms): 41 to 307 s each on 8 vCPUs (AMD EPYC, Intel Xeon).", "r²SCAN relaxations of forms, paths and saddles in the DFT code, 20 runs (143 to 144 atoms): 16 to 226 s each on one H100.", "r²SCAN single point, with a search for lower electronic states, in the DFT code, 21 runs (107 to 144 atoms): 45 to 92 s each on one H100.", "PBEsol stresses of the perfect crystal, for its lattice, in the DFT code (1 atoms): 5 s on 16 vCPUs (AMD EPYC).", "PBEsol single point, with a search for lower electronic states, in the DFT code, 9 runs (143 to 144 atoms): 24 to 38 s each on one H100.", "RPBE stresses of the perfect crystal, for its lattice, in the DFT code (1 atoms): 5 s on 16 vCPUs (AMD EPYC).", "RPBE single point, with a search for lower electronic states, in the DFT code, 9 runs (143 to 144 atoms): 25 to 40 s each on one H100.", "r²SCAN single point, with a search for lower electronic states, in the DFT code, 2 runs (108 to 144 atoms): 49 to 57 s each on one H200.", "r²SCAN relaxations of forms, paths and saddles in the DFT code, 7 runs (107 to 108 atoms): 342 to 1,075 s each on 8 vCPUs (AMD EPYC 9755, Intel Xeon).", "r²SCAN single point, with a search for lower electronic states, in the DFT code (108 atoms): 365 s on 16 vCPUs (AMD EPYC).", "PBEsol single point, with a search for lower electronic states, in the DFT code, 5 runs (107 to 108 atoms): 206 to 505 s each on 8 vCPUs (AMD EPYC, AMD EPYC 9755).", "RPBE single point, with a search for lower electronic states, in the DFT code, 5 runs (107 to 108 atoms): 249 to 1,251 s each on 8 vCPUs (AMD EPYC, AMD EPYC 9755)."]}